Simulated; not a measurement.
{"material": "Fd-3m ZnCr₂O₄(100) on I4/m Ba₂CaWO₆(001)", "family": "junctions of semiconductors and insulators", "design": {"substrate": "Ba2CaWO6", "film": "ZnCr2O4", "fit": 1}, "method": "One abrupt interface between two stoichiometric slabs in vacuum, at 0 K, with the film strained to the substrate. Indices are on the axes of each space group's standard setting. Each crystal was relaxed beforehand in r²SCAN+rVV10 in VASP. The learned potential PET-MAD ranked its faces and endings, and with D3 chose the arrangement, and but for magnetic metals and some other magnets set the film's thinning and inner displacements and each slab's far face, which DFT holds as they are. r²SCAN+rVV10 in our DFT code (PAW, 480 eV, dipole correction) relaxed up to 6 Å on each side of the interface, and the same atoms of each slab alone, for up to three pairs of endings. The values are those of the pair with the highest work of separation less the cost of its two cuts, which is the potential's less what the bare slabs gain in DFT. Band edges are those of the unstrained bulk crystals in HSE06, plus any spin–orbit shift from r²SCAN in VASP, lined up by the atoms' potentials in each slab's middle, and followed to the interface along any field there.", "check_against_measurements": {"summary": "The valence offsets were compared with published measurements on 103 pairs, whatever face was measured, and the conduction offsets on 40, many of them derived from measured gaps. They were 0.91 and 0.93 eV off (root mean square). Half of the valence offsets were within 0.38 eV, but 19 missed by over 1 eV, and the worst by 3.9 eV. Sorted afterwards, those with a face that is said to be made neutral by a partly filled plane, or with a warning of a field, did no better than predicting no change, and those with a gap of over 6 eV were about 1.2 eV off. The work and the dipole are unchecked. About a fifth of the library was added after this comparison: most of its magnets, ordered alloys and semimetals, every crystal of over 24 atoms, and those with Pr, Nd or a noble gas.", "properties": {"valence offset": {"bar": "missed, with a mean error in a change of 0.92 eV, against a bar of 0.35 and 1.76 for predicting no change", "least_change_taken_as_resolved": "0.95 eV"}, "conduction offset": {"bar": "missed, with a mean error in a change of 0.70 eV, against a bar of 0.35 and 1.42 for predicting no change", "least_change_taken_as_resolved": "0.95 eV"}}}, "known_limit": "Our DFT code often warns that a k-mesh, which is shifted off Γ, lacks the crystal's symmetry. For 107 bulk crystals with that warning, the HSE06 gaps were within 0.1 eV of VASP's. Its effect on the slabs is untested.", "warnings": ["HSE06 can miss a magnet's gap by over 1 eV. It makes those of iron(III)'s and chromium(III)'s oxides too wide, and those of manganese(II)'s compounds too narrow.", "Nothing tests how far the two crystals would react in time, or whether this interface could be grown. Other faces, endings or oxygen contents can give very different values."], "caution": "Some of these results are doubtful; see the notes after them.", "substrate": {"formula": "Ba2CaWO6", "space_group": "I4/m", "lattice_lengths_A": [5.925, 5.925, 8.382], "face": "(001)", "cells_in_the_ending": 1, "outer_planes_before_relaxing": "Ba₂O, O at 0.3 Å, CaWO₄ at 2.3 Å", "on_the_relaxed_bare_face": "each element's outermost atom lies at a depth of 0.0 Å for O, 0.3 Å for Ba, 2.2 Å for Ca and 2.3 Å for W", "hse06_gap_eV": 4.25, "r2scan_rvv10_gap_without_spin_orbit_coupling_eV": 3.27, "spin_orbit_coupling_included": true, "bare_ionisation_energy_eV": 5.27, "bare_electron_affinity_eV": 1.02}, "film": {"formula": "ZnCr2O4", "space_group": "Fd-3m", "lattice_lengths_A": [8.343, 8.343, 8.243], "face": "(100)", "cells_in_the_ending": 1, "outer_planes_before_relaxing": "CrO₂, Zn at 1.1 Å, Cr₂O₄ at 2.2 Å (the cut goes through a plane of Cr₂O₄, and leaves it partly filled, with CrO₂)", "on_the_relaxed_bare_face": "each element's outermost atom lies at a depth of 0.0 Å for O, 0.4 Å for Cr and 1.1 Å for Zn", "space_group_note": "The group is that without the spins. The cell was relaxed in a magnetic order of lower symmetry.", "note": "The lattice lengths are the unstrained crystal's, and the bare levels the strained film's.", "hse06_gap_eV": 4.26, "r2scan_rvv10_gap_without_spin_orbit_coupling_eV": 2.34, "spin_orbit_coupling_included": false, "bare_ionisation_energy_eV": 8.05, "bare_electron_affinity_eV": 3.8}, "fit": "1 cell of ZnCr₂O₄(100) on 1 of Ba₂CaWO₆(001), with [01-1] along [100], in 35.1 Å² and 113 atoms; the film is strained by +1.6% and +0.4% in the plane and −1.4% along its normal", "values": {"valence_offset_eV": -0.13, "conduction_offset_eV": -0.12, "work_of_separation_J_per_m2": 1.97, "shortest_distance_across_A": 1.79, "interface_dipole_eV": 2.65, "alignment": "between types I and II, as the two conduction edges are nearly level"}, "standard_errors": {}, "definitions": {"valence_offset_eV": "The film's valence edge less the substrate's.", "conduction_offset_eV": "The film's conduction edge less the substrate's.", "work_of_separation_J_per_m2": "The energy to part the interface into two relaxed slabs, with the film still strained.", "shortest_distance_across_A": "The shortest distance between an atom of the substrate and one of the film.", "interface_dipole_eV": "How far joining raises the film's levels against the substrate's, from where a common vacuum level puts them."}, "search": ["the learned potential PET-MAD, with D3's dispersion, relaxed 64 placings of 4 pairs of endings, and has a work of separation of 2.09 J/m² for this one", "Ba₂CaWO₆ ends, before relaxing and in one cell of its face, in Ba₂O, O at 0.3 Å, CaWO₄ at 2.3 Å", "ZnCr₂O₄ ends, before relaxing and in one cell of its face, in CrO₂, Zn at 1.1 Å, Cr₂O₄ at 2.2 Å (the cut goes through a plane of Cr₂O₄, and leaves it partly filled, with CrO₂)", "the potential has no spin, and was given Ga in place of Cr"], "other_endings": ["in the same DFT with ZnCr₂O₄ ending in another arrangement of the same planes, which ranks 0.12 J/m² behind: valence offset +0.39 eV, conduction offset +0.40 eV, dipole +2.73 eV and work of separation 1.95 J/m², with a bare ionisation energy of 7.60 eV for ZnCr₂O₄ and Cr–O nearest across (its joined cell's furthest atom, of Zn, moved 0.62 Å; less sure, for states deep in a bare slab's gap)", "in the same DFT with Ba₂CaWO₆ ending in CaWO₄, Ba₂O at 2.0 Å, O at 2.3 Å, which ranks 0.12 J/m² behind: valence offset +0.10 eV, conduction offset +0.11 eV, dipole +1.82 eV and work of separation 1.84 J/m², with a bare ionisation energy of 6.33 eV for Ba₂CaWO₆ and O–W nearest across (its joined cell's furthest atom, of O, moved 1.13 Å; less sure, for a field in a slab, next to no gap in the joined cell and states deep in a bare slab's gap)"], "bonding": "shortest distance across 1.79 Å (Cr–O, the film's atom first); contacts within 1.17 times their covalent radii and 0.7 Å of both atoms' shortest: Cr–O 2.8 per nm² at 1.79 Å, O–Ba 11.4 per nm² at 2.71–2.94 Å", "magnetism": ["bulk ZnCr₂O₄ is antiferromagnetic, with 2.8 µB on Cr, which came lowest from 2 collinear starts in VASP's r²SCAN before it was relaxed, by 16 meV for each magnetic atom; longer and non-collinear orders weren't tried, and the real crystal's may differ", "in our DFT code's spheres, which differ from VASP's, its magnetic atoms nearest the interface have 1.9 µB on Cr, against 1.9 µB on Cr at the bare face; inside the slab they have 2.4 µB on Cr", "ZnCr₂O₄'s cells are counted as magnetic ones, and its slab's moments needn't cancel", "ZnCr₂O₄'s edges leave out spin–orbit coupling", "with spins started as in the bulk, the joined cell has −0.1 µB, and its parts −0.1"], "moments_of_the_structures_atoms_bohr_magnetons": [0.0, -0.0, 0.0, -0.0, 0.0, 0.0, 0.0, -0.0, -0.0, 0.0, 0.0, 0.0, 0.0, -0.0, 0.0, 0.0, -0.0, 0.0, 0.0, 0.0, -0.0, -0.0, 0.0, 0.0, 0.0, 0.0, 0.0, 0.0, -0.0, -0.0, -0.0, -0.0, 0.0, 0.0, 0.0, 0.0, -0.0, -0.0, -0.0, -0.0, -0.0, -0.0, 0.0, -0.0, -0.0, 0.0, -0.0, -0.0, -0.0, -0.01, -0.06, -0.09, 2.01, -0.0, 0.02, -0.01, 2.38, -2.33, -0.01, 0.01, 0.0, 0.0, -0.01, 2.4, -2.39, -0.01, 0.01, 0.0, -0.02, 0.01, 2.39, -2.39, -0.01, 0.01, -0.0, -0.0, 0.0, 2.39, -2.39, -0.0, 0.0, -0.0, -0.01, 0.01, 2.39, -2.39, -0.01, 0.01, 0.0, -0.0, 0.0, 2.39, -2.39, -0.01, 0.01, -0.0, -0.02, 0.01, 2.36, -2.4, -0.01, -0.01, -0.0, -0.01, 0.02, 2.31, -2.43, -0.03, -0.02, -0.0, -1.86, 0.01, -0.0], "structure": {"cell_A": [[5.925, 0.0, 0.0], [0.0, 5.925, 0.0], [0.0, 0.0, 53.76]], "symbols": "Ca W O O O O O Ba Ba O Ca W O O O O O Ba Ba O Ca W O O O O O Ba Ba O Ca W O O O O O Ba Ba O Ca W O O O O O Ba Ba O O O Cr Zn O O Cr Cr O O Zn O O Cr Cr O O Zn O O Cr Cr O O Zn O O Cr Cr O O Zn O O Cr Cr O O Zn O O Cr Cr O O Zn O O Cr Cr O O Zn O O Cr Cr O O Zn Cr O O", "substrate_atoms": 50, "positions_from_the_learned_potential_A": [[2.96, 2.96, 7.08], [0.0, 5.92, 7.47], [1.34, 1.31, 7.25], [4.59, 4.62, 7.27], [4.62, 1.34, 7.26], [1.31, 4.58, 7.27], [0.01, 0.01, 9.28], [2.97, 5.92, 9.25], [0.0, 2.96, 9.25], [2.96, 2.95, 9.43], [5.92, 5.92, 11.48], [2.96, 2.96, 11.37], [4.37, 4.27, 11.39], [1.56, 1.65, 11.4], [1.65, 4.37, 11.39], [4.27, 1.55, 11.4], [2.96, 2.96, 13.32], [0.0, 2.96, 13.49], [2.96, 0.0, 13.49], [0.0, 0.0, 13.67], [2.96, 2.96, 15.59], [0.0, 0.0, 15.59], [1.4, 1.32, 15.59], [4.53, 4.61, 15.59], [4.61, 1.4, 15.59], [1.32, 4.53, 15.59], [0.0, 0.0, 17.51], [2.96, 0.0, 17.68], [0.0, 2.96, 17.68], [2.96, 2.96, 17.86], [0.0, 0.0, 19.78], [2.96, 2.96, 19.78], [4.36, 4.28, 19.78], [1.57, 1.64, 19.78], [1.64, 4.36, 19.78], [4.28, 1.57, 19.78], [3.01, 2.97, 21.69], [5.91, 2.96, 21.89], [2.98, 5.92, 21.88], [5.73, 0.01, 22.03], [2.92, 2.97, 24.01], [0.03, 0.01, 23.98], [1.39, 1.33, 23.73], [4.51, 4.61, 24.1], [4.59, 1.4, 24.1], [1.29, 4.51, 23.75], [0.31, 0.02, 25.8], [3.02, 0.03, 25.98], [5.88, 2.98, 26.04], [2.42, 2.97, 26.39], [5.7, 0.9, 46.67], [2.9, 5.71, 46.68], [1.4, 0.5, 46.31], [4.39, 0.06, 45.61], [1.39, 4.22, 44.51], [1.49, 1.64, 44.57], [5.91, 2.94, 44.37], [2.87, 3.03, 44.33], [4.37, 1.71, 44.33], [4.41, 4.29, 44.4], [1.45, 5.87, 43.4], [3.07, 3.0, 42.4], [5.74, 2.97, 42.42], [4.42, 4.47, 42.38], [4.39, 1.5, 42.36], [5.74, 0.02, 42.3], [3.07, 0.02, 42.3], [1.43, 2.98, 41.3], [4.44, 1.35, 40.39], [4.38, 4.61, 40.39], [2.92, 0.02, 40.31], [5.89, 0.02, 40.31], [1.41, 4.61, 40.24], [1.47, 1.35, 40.24], [4.4, 2.98, 39.29], [0.1, 0.05, 38.33], [2.78, 5.91, 38.33], [1.44, 1.5, 38.26], [1.44, 4.46, 38.26], [2.78, 2.95, 38.18], [0.1, 3.01, 38.18], [4.4, 0.02, 37.22], [1.47, 4.31, 36.28], [1.41, 1.65, 36.28], [5.89, 2.98, 36.2], [2.92, 2.98, 36.2], [4.38, 1.65, 36.12], [4.43, 4.31, 36.12], [1.44, 0.02, 35.18], [3.07, 3.01, 34.22], [5.74, 2.95, 34.22], [4.4, 4.46, 34.14], [4.4, 1.5, 34.14], [5.74, 5.91, 34.07], [3.07, 0.04, 34.07], [1.44, 2.98, 33.18], [4.41, 1.36, 32.13], [4.4, 4.6, 32.13], [2.94, 0.02, 32.1], [5.88, 0.01, 32.12], [1.46, 4.61, 32.06], [1.46, 1.35, 32.06], [4.45, 2.98, 30.97], [0.15, 0.02, 30.11], [2.7, 0.02, 30.07], [1.41, 1.54, 30.15], [1.41, 4.42, 30.15], [2.73, 2.98, 29.79], [0.2, 2.98, 29.95], [4.46, 0.01, 28.97], [3.39, 2.98, 27.93], [4.38, 1.48, 27.81], [4.37, 4.47, 27.8]], "relaxed_positions_A": [[2.96, 2.96, 7.08], [0.0, 5.92, 7.47], [1.34, 1.31, 7.25], [4.59, 4.62, 7.27], [4.62, 1.34, 7.26], [1.31, 4.58, 7.27], [0.01, 0.01, 9.28], [2.97, 5.92, 9.25], [0.0, 2.96, 9.25], [2.96, 2.95, 9.43], [5.92, 5.92, 11.48], [2.96, 2.96, 11.37], [4.37, 4.27, 11.39], [1.56, 1.65, 11.4], [1.65, 4.37, 11.39], [4.27, 1.55, 11.4], [2.96, 2.96, 13.32], [0.0, 2.96, 13.49], [2.96, 0.0, 13.49], [0.0, 0.0, 13.67], [2.96, 2.96, 15.59], [0.0, 0.0, 15.59], [1.4, 1.32, 15.59], [4.53, 4.61, 15.59], [4.61, 1.4, 15.59], [1.32, 4.53, 15.59], [0.0, 0.0, 17.51], [2.96, 0.0, 17.68], [0.0, 2.96, 17.68], [2.96, 2.96, 17.86], [0.0, 0.0, 19.78], [2.96, 2.96, 19.78], [4.36, 4.28, 19.78], [1.57, 1.64, 19.78], [1.64, 4.36, 19.78], [4.28, 1.57, 19.78], [3.0, 2.97, 21.7], [5.91, 2.96, 21.86], [2.97, 5.92, 21.84], [5.74, 0.01, 22.05], [2.92, 2.97, 23.96], [0.01, 0.01, 23.99], [1.37, 1.34, 23.8], [4.52, 4.59, 24.1], [4.57, 1.4, 24.1], [1.3, 4.53, 23.81], [0.24, 0.01, 25.85], [2.96, 0.02, 25.9], [5.82, 2.99, 26.02], [2.51, 2.98, 26.26], [5.76, 0.9, 46.67], [2.95, 5.71, 46.68], [1.45, 0.5, 46.32], [4.44, 0.06, 45.62], [1.44, 4.22, 44.52], [1.55, 1.63, 44.58], [5.96, 2.93, 44.38], [2.92, 3.03, 44.33], [4.42, 1.71, 44.34], [4.46, 4.28, 44.41], [1.5, 5.87, 43.41], [3.12, 3.0, 42.4], [5.79, 2.97, 42.42], [4.47, 4.47, 42.39], [4.44, 1.5, 42.37], [5.79, 0.01, 42.31], [3.12, 0.01, 42.31], [1.48, 2.98, 41.31], [4.49, 1.34, 40.4], [4.43, 4.61, 40.4], [2.98, 0.01, 40.32], [5.94, 0.01, 40.32], [1.47, 4.61, 40.24], [1.52, 1.34, 40.24], [4.46, 2.98, 39.3], [0.16, 0.04, 38.34], [2.83, 5.91, 38.34], [1.49, 1.5, 38.26], [1.49, 4.46, 38.26], [2.83, 2.95, 38.19], [0.16, 3.0, 38.19], [4.46, 0.02, 37.23], [1.53, 4.31, 36.28], [1.46, 1.65, 36.28], [5.94, 2.98, 36.21], [2.98, 2.98, 36.21], [4.43, 1.65, 36.13], [4.49, 4.31, 36.13], [1.49, 0.01, 35.18], [3.12, 3.01, 34.22], [5.79, 2.95, 34.22], [4.46, 4.46, 34.15], [4.46, 1.5, 34.15], [5.79, 5.91, 34.08], [3.12, 0.04, 34.08], [1.49, 2.99, 33.13], [4.47, 1.36, 32.17], [4.45, 4.6, 32.17], [2.98, 0.02, 32.09], [5.92, 0.01, 32.09], [1.48, 4.61, 32.04], [1.5, 1.35, 32.04], [4.52, 2.98, 30.99], [0.19, 0.01, 30.11], [2.8, 0.03, 30.15], [1.48, 1.55, 30.13], [1.52, 4.41, 30.1], [2.84, 2.97, 29.99], [0.24, 2.98, 29.99], [4.47, 0.02, 29.05], [3.16, 2.98, 27.94], [4.1, 1.49, 27.87], [4.11, 4.47, 27.88]], "largest_force_eV_per_A": 0.065}, "notes_on_the_results": {"warnings": ["The slab of ZnCr₂O₄ carries a field, by which its levels are put 0.29 eV higher at the interface than in its middle. The values are less sure for that.", "Alone, the slab of ZnCr₂O₄ has states deep in its gap, as a face that isn't fully reconstructed does. Its bare levels, the dipole and the work may therefore be far from a real surface's, and so may the line-up where the crystals hardly bond.", "The joined cell has next to no gap in r²SCAN, so the offsets depend on how the states there are filled."]}, "run_times": ["structure search with the learned potential PET-MAD and D3 (113 atoms): 583 s on 16 vCPUs (AMD EPYC).", "r²SCAN+rVV10 potentials and edges of a bulk crystal in our DFT code, 2 runs (10 to 14 atoms): 16 to 23 s each on 16 vCPUs (AMD EPYC, Intel Xeon).", "HSE06 band edges of a bulk crystal in our DFT code, 2 runs (10 to 14 atoms): 11 to 87 s each on 16 vCPUs (AMD EPYC).", "r²SCAN+rVV10 relaxation of a slab in our DFT code, 8 runs (50 to 113 atoms): 70 to 3,811 s each on 16 vCPUs (AMD EPYC, Intel Xeon).", "r²SCAN+rVV10 single point of a slab in our DFT code, 7 runs (50 to 113 atoms): 22 to 1,384 s each on 16 vCPUs (AMD EPYC, Intel Xeon)."]}